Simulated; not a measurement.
{"property": "local vibrational modes of a defect", "host": "monoclinic ZrO₂", "formula": "ZrO2", "defect": "an interstitial H", "symbol": "H_i", "charge": "+1", "space_group_of_the_host": "P2_1/c", "series": ["Local modes of an interstitial atom in monoclinic ZrO₂", "Local modes of H_i in monoclinic ZrO₂, by charge", "Local modes of H_i(+1) across hosts"], "method": "Every value is calculated by DFT, and not measured, in the plane-wave PAW program VASP 6.6.1, and is in the meta-GGA r²SCAN unless it's under another method's name. The cell has 72 sites, on the lattice of r²SCAN in our DFT code, with one mean-value k-point, a cutoff of 500 eV and the PAW files H_GW, O_GW_new and Zr_sv_GW. Its charge has a uniform background, and its forces no correction for that. Each run began with a rough one in PBEsol, from neutral atoms, whose mismatch in charge can set off a BRMIX warning there. The form and spin that it starts from were the lowest at this charge in HSE06, in a search of many sites, shapes and spins in our DFT code, on an earlier build, in which this charge is stable for some Fermi levels. That leaves out states whose carrier spreads into the host's bands. Such a search misses a lower form in about 4% of cases. r²SCAN relaxed that start, and moved the light atom (H#1) by ±0.02 Å along three axes. The other force constants began as the perfect supercell's in r²SCAN, with guessed springs for new bonds. Those that a local mode needs were then calculated, by further moves along it, until at least 95% of it lay along calculated moves. That analysis is by our own code. To compare methods, the screened hybrid HSE06 and the GGAs PBEsol and RPBE were each set to relax the defect in that cell, and to move it there along the highest of those modes, up to three (only the highest of a degenerate set), allowing for a small change in their shape. All keep that one lattice. Each method's own would change its values. A stretch's anharmonic levels solve Schrödinger's equation on r²SCAN's curve along that mode alone. That leaves out its coupling to bends, rotation and the neighbours' own motion, which matters most for H between two atoms or in a strong hydrogen bond. There is no dispersion term, spin–orbit coupling, temperature or zero-point expansion of the lattice.", "lab_check": "For modes of H, r²SCAN passed a check against 43 measured lines, mostly stretches, in Si, Ge, III–V and II–VI compounds and oxides. Taking the anharmonic fundamental where one is given, it was 3.3% off on average and 12% at worst, and its changes between defects in one host were 15% off, with the right sign in all 61 that were over 3%. Ten of those stretches have only a harmonic value, which was 5% too high on average. With the same anharmonic shifts, HSE06 was about 4% off (mostly too high), PBEsol 6% (mostly too low) and RPBE 3%. Over both H and heavier atoms, 45 isotope shifts were 4.6% off. Most of the measured lines were read in abstracts, reviews and tables, and no mode in a gap of the host's bands was among them.", "known_error": "In 95 defects in oxides, nitrides and other crystals with wide gaps, a cell of about twice this size changed local modes by 0.5% on average and 2.6% at most, but for one that relaxed otherwise. A 2×2×2 k-mesh changed those of about 120 defects by 0.2% on average and 3% at most. Harder PAW files at 950 eV changed 115 defects' modes by 0.5% on average and 7% at most. Moving every atom changed three defects' by at most 0.2%. A mode near a band's edge can count as local in one cell and not in another, and one can be missed if it's weakly localised, above all in a gap, or if it lies mostly on a displaced neighbour. Under 1,000 cm⁻¹ HSE06's values, which come from its forces, are now and then rough. ", "definitions": "A local mode here lies outside the perfect crystal's phonon bands (over 1% above their top, or in a gap and 2.5% clear of them), and has at least 30% of its kinetic energy on the light atoms and their neighbours. The defect's other atoms may have modes of their own, which are given apart, and only where they were calculated and lie over 2% above the bands. The point group is that of the atoms within about 3 Å of the defect, to 0.05 Å. Modes that it makes degenerate are given as one, at their mean, since the cell's shape and its k-points can split them, and can lower the point group too. Wavenumbers are harmonic unless they're called anharmonic, and are for each element's commonest isotope. Whether a mode shows in infrared absorption or Raman scattering isn't calculated. A light atom's force constants and own wavenumbers are with every other atom held, along its three principal axes, and aren't lines of a spectrum. Its quartiles are those of the wavenumbers among which its kinetic energy along that axis is shared once all atoms move. Inside the host's bands these are rough, since they rest mostly on the perfect crystal's force constants, and are no sharp lines. A small v is a vacancy.", "structure_in_r²SCAN": {"shape": "One H lies between the sites, with 1 O at 0.98 Å.", "point_group": "C1", "atoms_Å": {"H#1": "0.000 0.000 0.000", "O#2": "-0.377 0.775 0.461", "Zr#3": "-2.346 -0.202 0.340", "O#4": "-1.001 -1.636 -0.365"}, "largest_force_left_eV/Å": 0.008}, "electrons_in_r²SCAN": {"net_spin_μB": 0, "least_gap_within_one_spin_at_the_k_point_eV": 4.37, "energies_of_other_net_spins_above_it_unrelaxed_eV": {"2 μB": 4.38}}, "top_of_the_host's_phonon_bands_in_r²SCAN": "806 cm⁻¹, from the force constants of a perfect cell of 144 sites. Those lack the long-range field of the longest longitudinal optical waves, which may lie higher, or in a gap. Without that field a gap among the optical bands can also close, and a mode in it then isn't listed.", "local_modes": [{"r²SCAN_wavenumber_cm⁻¹": 3512, "degeneracy": 1, "lies": "336% above the host's phonon bands", "motion": "It mainly stretches O#2–H#1.", "shares_of_its_kinetic_energy": {"H#1": 0.94, "O#2": 0.06}, "moves_for_a_longest_of_1": {"H#1": "0.42 -0.77 -0.48", "O#2": "-0.02 0.05 0.03"}, "changes_of_bonds_with_those_moves": {"H#1–O#2": 1.06, "H#1–Zr#3": 0.42}, "isotopes_in_r²SCAN": [{"change": "D in place of H at H#1", "wavenumber_cm⁻¹": 2553, "shift_cm⁻¹": -958.6, "ratio_of_H's_to_D's": 1.375}, {"change": "¹⁸O in place of ¹⁶O at O#2", "wavenumber_cm⁻¹": 3501, "shift_cm⁻¹": -10.9}], "anharmonic_in_r²SCAN": {"fundamental_cm⁻¹": 3320, "change_from_the_harmonic_%": -5.5, "first_overtone_cm⁻¹": 6439, "fundamental_with_D_cm⁻¹": 2453, "ratio_of_H's_to_D's": 1.353, "change_in_O#2–H#1_in_Å_and_energy_in_eV": ["-0.256 2.882", "-0.128 0.489", "0.000 0.000", "0.128 0.262", "0.256 0.789", "0.384 1.355", "0.512 1.863"], "notes": ["Of the terms that are left out, the neighbours' giving way to its mean pull would by itself lower it by roughly 2%."]}, "by_method_cm⁻¹": {"r²SCAN": 3512, "HSE06": 3575, "PBEsol": 3282, "RPBE": 3447}, "methods'_range_as_%_of_their_mean": 8.5}, {"r²SCAN_wavenumber_cm⁻¹": 931, "degeneracy": 1, "lies": "16% above the host's phonon bands", "motion": "H#1 moves across its bond to O#2: a bend, or wag.", "shares_of_its_kinetic_energy": {"H#1": 0.88, "O#2": 0.06}, "moves_for_a_longest_of_1": {"H#1": "0.81 0.54 -0.21", "O#2": "-0.04 -0.05 0.00"}, "changes_of_bonds_with_those_moves": {"H#1–Zr#3": 0.89}, "isotopes_in_r²SCAN": [{"change": "D in place of H at H#1", "no_value": "It then mixes with other modes, or no longer counts as local."}, {"change": "¹⁸O in place of ¹⁶O at O#2", "wavenumber_cm⁻¹": 928, "shift_cm⁻¹": -3.1}], "by_method_cm⁻¹": {"r²SCAN": 931, "HSE06": 961, "PBEsol": 901, "RPBE": 892}, "methods'_range_as_%_of_their_mean": 7.4}], "light_atoms_in_r²SCAN": [{"atom": "H#1", "neighbours_Å": {"O#2": 0.978, "Zr#3": 2.379}, "angle_between_them_°": 68, "nearest_N_O_or_F_that_it_faces": "O#4, at 1.95 Å from it and 2.62 Å from O#2, with an angle of 124° at the H", "principal_axes": [{"axis": "-0.42 0.77 0.48", "force_constant_eV/Å²": 43.2, "own_wavenumber_cm⁻¹": 3413, "quartiles_cm⁻¹": [3510, 3510, 3510]}, {"axis": "0.80 0.56 -0.19", "force_constant_eV/Å²": 2.97, "own_wavenumber_cm⁻¹": 896, "quartiles_cm⁻¹": [930, 930, 930]}, {"axis": "0.42 -0.31 0.85", "force_constant_eV/Å²": 1.96, "own_wavenumber_cm⁻¹": 728, "quartiles_cm⁻¹": [730, 760, 780]}], "harmonic_zero_point_energy_saved_by_D_meV": 89}], "bonds_by_method_Å": {"H#1–O#2": {"r²SCAN": 0.978, "HSE06": 0.974, "PBEsol": 0.997, "RPBE": 0.983}, "H#1···O#4": {"r²SCAN": 1.952, "HSE06": 1.946, "PBEsol": 1.887, "RPBE": 1.964}}, "host_crystal": {"primitive_cell_Å": ["5.1534 0.0000 -0.0098", "0.0000 5.2249 0.0000", "-0.8617 0.0000 5.2606"], "supercell_matrices": {"72 sites": [[-1, 1, 1], [-1, -1, 1], [1, 0, 2]]}}, "run_times": ["r²SCAN relaxation, force constants and local modes, in VASP, in the small cell (73 atoms): 1,825 s on 16 vCPUs (Intel Xeon).", "HSE06 relaxation and displacements, in VASP, in the small cell (73 atoms): 2,481 s on 32 vCPUs (AMD EPYC).", "PBEsol relaxation and displacements, in VASP, in the small cell (73 atoms): 454 s on 16 vCPUs (AMD EPYC).", "RPBE relaxation and displacements, in VASP, in the small cell (73 atoms): 368 s on 16 vCPUs (Intel Xeon).", "r²SCAN single point at another spin, in VASP, in the small cell (73 atoms): 178 s on 16 vCPUs (AMD EPYC)."]}